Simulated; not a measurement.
{"formula": "SnBi3", "space_group": "R-3m", "property": "surface energy and work function", "of": {"face": "(0 1 -1 2)", "termination": "Sn (out of SnBi), with Bi (out of SnBi) at 0.26 Å and 2 Bi at 2.34 Å beneath it as cut"}, "method": {"name": "r²SCAN+rVV10 on a slab", "program": "dft"}, "notes": ["The cut isn't flat, but goes round some atoms.", "The cut breaks 7.0 Bi–Bi (3.44 Å) and 7.0 Sn–Bi (3.06 Å) bonds per nm², for the two new faces together.", "The slab is bare and stoichiometric. A learned potential (PET-OMat) chose its cut and starting positions, from which r²SCAN+rVV10 relaxed it.", "The values leave out spin–orbit coupling."], "caution": "Some of these results are doubtful; see the notes after them.", "structure": {"cell": {"a": 8.876, "c": 11.759}, "sites": [["Sn", "6c", 0, 0, 0.2369], ["Bi", "18h", 0.1655, 0.8345, 0.5701]], "relaxed_in": "r²SCAN+rVV10", "starting_structure": "a guess, made by putting other elements into another crystal's structure, and relaxing or resizing it with learned potentials", "slab": {"atoms": 24, "thickness_A": 14.0, "surface_cell": {"a": 6.45, "b": 8.88, "gamma": 90.0}}}, "values": {"surface_energy_J_per_m2": null, "work_function_eV": null}, "ground_state": {"method": "r²SCAN+rVV10", "program": "dft", "energy_above_hull_meV_per_atom": 62, "magnetic_order": "none"}, "notes_on_the_results": {"notes": ["More than 3.5 Å below the face, neighbouring atoms move 0.6 Å against each other as the slab relaxes, so it may no longer be a piece of this crystal. So its figures are unreliable, and none is given as a value.", "The remaining notes are on the crystal's structure and ground state.", "Spin–orbit coupling takes the ground state's density of states at the Fermi level from 0.37 to 0.47 per eV per atom."], "on_the_method": {"known_error": "None applies, since it gives no value."}}, "run_times": {"this_property": ["The learned potential PET-OMat, first guess at the structure, which DFT may not use (8 atoms): 7 s on 4 vCPUs (AMD EPYC).", "The learned potential PET-OMat, screening and relaxations of candidate slabs, 3 runs (at most 112 atoms): from 52 s (1 face) to 5.6 min (12 faces) on 16 vCPUs (AMD EPYC), summing to 7.8 min.", "r²SCAN+rVV10 relaxation in a fixed cell, 5 runs (24 atoms, cell with vacuum): from 42 s (24 k-points, 9 steps) to 1.7 min (36 k-points, 11 steps) on 16 vCPUs, summing to 5.7 min.", "r²SCAN+rVV10 single point, 8 runs: from 14 s (8 atoms, 882 k-points) to 2.0 min (24 atoms, 54 k-points, cell with vacuum) on 16 vCPUs, summing to 7.3 min.", "Together these used 5.6 vCPU-hours.", "These runs were for 5 cuts of its faces together."]}}